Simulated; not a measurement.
{"series": "Adsorption of compounds of Ti on bare rutile TiO₂(110)", "what_changes": "the ligands", "about": "These values are gathered from the members' own records, and the series may have further members that aren't given here. A pair of members is compared in the methods that have both. The methods disagree on it if two put it in opposite orders, each by more than any stated margin, and it's otherwise too close to tell if one is within that margin. Signs are counted likewise. A percentage is null where the mean size is within the margin. Agreement between methods doesn't show that they're right.", "quantities": [{"quantity": "adsorption energy, in eV", "methods_and_checks": ["Plane-wave PAW DFT, with one adsorbate in a periodic slab's cell. A learned potential proposed the poses, r²SCAN+rVV10 relaxed the best, and the other functionals took its lowest structure, which they relaxed again on metals and left as it was elsewhere, so another form may be lower in them. Each value is for the lowest structure found in which the adsorbate stays whole, counted from the clean slab and the free adsorbate, and is negative for binding. A member that reacted in every start, or in effect in its lowest structure, is missing. Reactions weren't searched for and no barrier was calculated, so a member with no remark on a lower product may be only metastable too. Members can also differ in their cell, as each one's coverage shows, and unlike surfaces in their slab's thickness and in how fully they're ended."], "members": [{"member": "TiCl4", "note": "0.9 per nm²; Cl bonded to the surface's Ti at 2.95 Å; the search also met a lower product of a reaction, at -2.05 eV in r²SCAN+rVV10; its class is unchecked against measurements", "r²SCAN+rVV10": -0.77, "rev-vdW-DF2": -0.61, "RPBE-D3": -0.66, "HSE06-D3": -1.02, "ωB97M-V": -0.82}, {"member": "Ti(NMe2)4", "note": "0.9 per nm²; N bonded to the surface's Ti at 2.09 Å, with 1 Ti–N bond much stretched; the search also met a lower product of a reaction, at -3.46 eV in r²SCAN+rVV10; its class is unchecked against measurements; its own record has a doubt", "r²SCAN+rVV10": -1.47, "rev-vdW-DF2": -1.09, "RPBE-D3": -1.35, "HSE06-D3": -1.62, "ωB97M-V": -1.55}, {"member": "Ti(OiPr)4", "note": "0.7 per nm²; O bonded to the surface's Ti at 2.13 Å; the search also met a lower product of a reaction, at -3.27 eV in r²SCAN+rVV10; its class is unchecked against measurements", "r²SCAN+rVV10": -2.67, "rev-vdW-DF2": -2.17, "RPBE-D3": -2.17, "HSE06-D3": -2.86, "ωB97M-V": -2.83}], "agreement": {"margin": 0.05, "all methods": {"on_each_member's_sign": {"agree": 3, "disagree": 0}, "on_each_pair's_order": {"agree": 3, "disagree": 0}}, "rev-vdW-DF2 against r²SCAN+rVV10": {"on_each_member's_sign": {"agree": 3, "disagree": 0}, "on_each_pair's_order": {"agree": 3, "disagree": 0}, "mean_difference": 0.347, "mean_absolute_difference_as_percent_of_the_mean_size": 21.2, "mean_absolute_difference_in_changes_between_members_as_percent_of_their_mean_size": 17.9}, "RPBE-D3 against r²SCAN+rVV10": {"on_each_member's_sign": {"agree": 3, "disagree": 0}, "on_each_pair's_order": {"agree": 3, "disagree": 0}, "mean_difference": 0.243, "mean_absolute_difference_as_percent_of_the_mean_size": 14.9, "mean_absolute_difference_in_changes_between_members_as_percent_of_their_mean_size": 20.5}, "HSE06-D3 against r²SCAN+rVV10": {"on_each_member's_sign": {"agree": 3, "disagree": 0}, "on_each_pair's_order": {"agree": 3, "disagree": 0}, "mean_difference": -0.197, "mean_absolute_difference_as_percent_of_the_mean_size": 12.0, "mean_absolute_difference_in_changes_between_members_as_percent_of_their_mean_size": 5.3}, "ωB97M-V against r²SCAN+rVV10": {"on_each_member's_sign": {"agree": 3, "disagree": 0}, "on_each_pair's_order": {"agree": 3, "disagree": 0}, "mean_difference": -0.0967, "mean_absolute_difference_as_percent_of_the_mean_size": 5.9, "mean_absolute_difference_in_changes_between_members_as_percent_of_their_mean_size": 5.8}}}]}